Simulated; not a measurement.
{"property": "structure and energy of a dislocation's core", "host": "AlAs", "host_structure": "zinc-blende", "dislocation": "Frank partial of vacancy type", "burgers_vector": "1/3⟨111⟩, 3.28 Å long", "line": "⟨110⟩", "fault_plane": "{111}", "form": "a bonding that a classical potential proposed, split or spread over 7 Å", "series": "The Frank partial of vacancy type by host and by form, and the dislocations of AlAs.", "cell": "A periodic cell of 308 atoms, 8.0 Å long along the line, has two straight dislocations of opposite sign, joined by a ribbon of intrinsic stacking fault. Each lies 17 Å from the nearest other, and the cell was strained to cancel its mean stress, except along the line. The two cores are chemically unlike, and can carry opposite charges, which shifts each one's electrostatic potential.", "method": "Plane-wave PAW DFT, at 0 K, with no vibrations or spin–orbit coupling. Every run has a cutoff of 330 eV (the middle of its fade, and below the program's default for many elements), with the DFT code's larger frozen core for As, and Gaussian smearing of 0.01 eV. r²SCAN relaxed the structures, at its own lattice. The values in HSE06 and a dielectric-dependent r²SCAN hybrid (12.1% exact exchange, which is 1/ε∞ in r²SCAN) are single points on those. Each supercell's energy follows the DFT code's search for lower electronic states, magnetic ones included. Forces are under 0.005 eV/Å on a 1×1×2 k-mesh that is shifted by a quarter step. The final energies and bands are on Γ-centred meshes, of 1×1×6 in r²SCAN, and 1×1×4 in HSE06 and the dielectric-dependent r²SCAN hybrid.", "search": "Classical potentials, fitted to other crystals of this sort or to this one, relaxed 7346 starts from elasticity, some after heating. DFT relaxed 3 of their low or well-known forms. The learned potential PET-MAD then relaxed 320 random leaps from the lowest, and DFT relaxed 3 of its other forms. Any that then split widely, glided or reacted with its partner is left out, though it may be lower. Only neutral, stoichiometric cells of this period were tried.", "definition": "Energies are for each Å of one dislocation, as the mean of the two. The excess is over the same atoms in the perfect crystal, and depends on this cell. The core's energy is that less the array's anisotropic elastic energy and the fault's, such that a lone dipole of width d along x has 2 E_core + 2 K ln(d/b) + γd. So it depends on the choice of b as the core's radius. The excess volume is the cell's over the crystal's for the same atoms, at the crystal's length along the line. Forms are compared by the core's energy, with r²SCAN's elastic and fault energies in every method.", "known_errors": "This kind of calculation missed its check against measurements. Only 4 of 11 HSE06 level depths were within a factor of 1.5 (median error 61%), and those of partials in CdTe, ZnSe and GaN, which charge each other in these cells, were 680–850% too deep. r²SCAN matched 9 of 11 imaged forms, no better than guessing, missing AlN's edge and GaN's mixed core. Two spacings in CdTe were 1% and 11% too wide. Energies and bond lengths are unchecked. For the lowest forms of 12 partials and Lomer dislocations, a cell with 1.8 times the atoms changed the core's energy by 0.005 eV/Å (2%) on average, and the array's HSE06 gap by 0.05 eV (5%). Split and metallic cores can change several times as much. In 19 random cases, twice as many leaps from another seed found a lower form twice, by up to 0.015 eV/Å (4%), and once missed the first search's, by 0.07 eV/Å (12%). In 58 tests of r²SCAN, PBEsol and RPBE on small cells, these settings gave forces within 0.5% of those at 600 eV with the default cores.", "doubts": ["Some of these results are doubtful; see the notes after them."], "excess_energy_eV_per_ang": {"r²SCAN": 1.066, "HSE06": 1.036, "dielectric-dependent r²SCAN hybrid": 1.096}, "agreement": "They span 0.060 eV/Å, or 6% of their mean size.", "in_r²SCAN": {"core_energy_eV_per_ang": 0.869, "elastic_energy_eV_per_ang": 0.179, "prefactor_K_eV_per_ang": 0.333, "fault_energy_mJ_per_m2": 27, "excess_volume_ang3_per_ang": 2.5, "crystal": {"lattice_ang": {"a": 5.68}, "stiffness_GPa": {"C11": 116, "C12": 55, "C44": 58}}}, "forms": {"energy_over_r²SCAN's_lowest_form_eV_per_ang": {"a bonding that a classical potential proposed, split or spread over 7 Å": {"r²SCAN": 0.0, "HSE06": 0.0, "dielectric-dependent r²SCAN hybrid": 0.0}, "Al core: 5/7 ring, with every atom fourfold; As core: another bonding, which relaxed from the start '5/7 ring, with every atom fourfold' (rings as seen along the line)": {"r²SCAN": 0.097, "HSE06": 0.118, "dielectric-dependent r²SCAN hybrid": 0.111}}, "agreement": "No method puts another form more than 0.005 eV/Å below r²SCAN's lowest.", "caution": "Some of these results are doubtful; see the notes after them.", "notes_on_the_results": {"caution": ["The forms' two cores ended from 22 to 25 Å apart along x. The elastic term makes up for that only roughly: one 60° core of Si differed by 0.06 eV/Å (18%) between 17 and 21 Å."]}}, "Kohn_Sham_levels": {"about": "In eV above the perfect crystal's valence edge, as the potential at the atoms farthest from the cores places it, and at the mesh's k-points. Each lowest_empty_level includes any fall that r²SCAN finds on a mesh with 3×3 points across the line, which catches valleys away from Γ. They include the shifts from the array's strain and its fault. Where has_gap is false, bands overlap or are partly filled. bands has up to four filled and four empty ones that reach into the gap (in a magnetic cell each is one spin's), each as its lowest and highest level, its filling, and at its end nearest mid-gap its shares within 2.3 bonds of the Al core and the As core (where an even spread gives 0.12).", "r²SCAN": {"crystal's_gap": 1.81, "highest_filled_level": 0.56, "lowest_empty_level": 1.47, "has_gap": true}, "HSE06": {"crystal's_gap": 2.09, "highest_filled_level": 0.56, "lowest_empty_level": 1.89, "has_gap": true, "bands": [[0.01, 0.11, 1.0, 0.18, 0.1], [0.13, 0.23, 1.0, 0.88, 0.0], [0.19, 0.37, 1.0, 0.0, 0.86], [0.42, 0.56, 1.0, 0.0, 0.89], [1.89, 2.04, 0.0, 0.73, 0.03], [1.91, 2.43, 0.0, 0.17, 0.23]]}, "dielectric-dependent r²SCAN hybrid": {"crystal's_gap": 2.35, "highest_filled_level": 0.58, "lowest_empty_level": 2.04, "has_gap": true}}, "structure_in_r²SCAN": {"about": "z is along the line, and y normal to {111}. The atoms nearest to a core are given as element, x, y and z in Å from its middle, and Löwdin charge in e (less the cell's mean). Atoms count as bonded within 1.2 times the crystal's bond, and like ones that share no unlike neighbour within 1.22 times their covalent radii's sum and 1.4 bonds (1.5 if both lack a neighbour). A core is named after the element of most of its oddly bonded atoms.", "cell_ang": [[21.35, -21.24, -1.86], [20.23, 21.24, 1.92], [0.0, 0.0, 8.03]], "Al core": {"period_ang": 8.03, "in_8.03_ang_of_line": {"rings_of_3_4_5_or_7_atoms": {"5": 5, "7": 5}, "atoms_without_their_four_usual_neighbours": {"Al bonded to 1 Al and 2 As": 2, "Al bonded to 1 Al and 3 As": 4}}, "shortest_and_longest_bonds_ang": {"Al–As": [2.4, 2.58], "Al–Al": [2.57, 2.6]}, "least_and_greatest_bond_angle_deg": [89, 144], "least_and_greatest_Voronoi_volume_percent_over_the_crystal's": [-7.0, 18.5], "electron's_potential_energy_around_it_over_the_far_atoms'_eV": 0.03, "atoms": ["Al -1.04 -0.29 6.68 0.27", "Al -1.08 -0.26 2.84 0.28", "As -0.62 1.96 2.04 -0.32", "As -0.62 1.99 6.04 -0.33", "Al -0.04 -2.31 7.91 0.16", "Al -0.04 -2.34 3.94 0.16", "Al 1.69 2.50 2.73 0.17", "Al 1.70 2.50 5.33 0.17", "As 1.30 -2.80 1.90 -0.32", "As 1.34 -2.85 5.92 -0.33", "As -3.28 -0.80 1.99 -0.36", "Al -1.75 2.88 0.02 0.36", "Al -1.80 2.87 4.03 0.35", "As -3.30 -0.79 5.99 -0.36", "As 3.63 1.04 1.99 -0.36", "As 3.64 1.03 6.02 -0.36", "Al 3.53 -1.54 1.97 0.37", "Al 3.54 -1.55 5.98 0.37", "As -2.05 -3.79 8.02 -0.37", "As -2.05 -3.80 4.01 -0.37", "Al -4.38 0.02 8.01 0.35", "Al -4.40 0.01 3.99 0.35", "Al -3.28 -3.19 2.00 0.35", "Al -3.29 -3.19 6.02 0.35"]}, "As core": {"period_ang": 8.03, "in_8.03_ang_of_line": {"rings_of_3_4_5_or_7_atoms": {"5": 5, "7": 5}, "atoms_without_their_four_usual_neighbours": {"As bonded to 2 Al and 1 As": 2, "As bonded to 3 Al and 1 As": 4}}, "shortest_and_longest_bonds_ang": {"Al–As": [2.4, 2.59], "As–As": [2.49, 2.54]}, "least_and_greatest_bond_angle_deg": [76, 139], "least_and_greatest_Voronoi_volume_percent_over_the_crystal's": [-6.7, 17.5], "electron's_potential_energy_around_it_over_the_far_atoms'_eV": -0.04, "atoms": ["As 0.67 1.04 1.68 -0.13", "As 0.68 1.05 5.66 -0.14", "As 1.28 -0.86 0.18 -0.26", "Al -0.63 1.42 7.72 0.35", "As 1.32 -0.87 4.20 -0.26", "Al -0.66 1.47 3.72 0.34", "As -2.84 0.12 7.91 -0.35", "As -2.84 0.13 3.91 -0.35", "Al 1.26 -3.27 0.37 0.32", "Al 1.33 -3.25 4.60 0.31", "Al 2.73 2.45 1.87 0.35", "Al 2.73 2.46 5.88 0.35", "Al 3.70 -0.55 0.07 0.33", "Al 3.73 -0.54 4.10 0.33", "Al -3.07 -2.45 4.16 0.36", "Al -3.11 -2.45 7.97 0.36", "As -1.04 -3.84 4.95 -0.16", "As -1.06 -3.84 7.49 -0.16", "As -0.67 4.01 7.79 -0.37", "As -0.68 4.03 3.78 -0.36", "Al -4.06 0.96 1.90 0.35", "Al -4.08 0.98 5.92 0.35", "As 3.92 1.84 7.91 -0.36", "As 3.93 1.85 3.89 -0.36"]}}, "notes_on_the_results": {"doubts": ["A core is split or spread over 7 Å, so its parts lie nearer to the other dislocation than its middle does, and its energy depends on this cell more than a compact one's."]}, "run_times": ["r²SCAN relaxations of a clean dipole's atoms and cell, in the DFT code, 5 runs (308 to 312 atoms): 491 to 2,309 s each on 16 vCPUs (AMD EPYC).", "r²SCAN band edges of a clean dipole, in the DFT code, 2 runs (308 atoms): 45 to 62 s each on 16 vCPUs (AMD EPYC).", "r²SCAN band edges of a clean dipole, in the DFT code (308 atoms): 24 s on one H200.", "r²SCAN single point of a clean dipole, with a search for lower electronic states, in the DFT code (308 atoms): 408 s on 16 vCPUs (AMD EPYC).", "HSE06 single point of a clean dipole, with a search for lower electronic states, in the DFT code (308 atoms): 30 s on one H200.", "dielectric-dependent r²SCAN hybrid single point of a clean dipole, with a search for lower electronic states, in the DFT code (308 atoms): 40 s on one H200.", "r²SCAN relaxations of the stacking fault alone, in the DFT code (12 atoms): 58 s on 8 vCPUs (AMD EPYC).", "a search for other forms of the cores, with the learned potential PET-MAD, 2 runs (308 to 312 atoms): 455 to 627 s each on 16 vCPUs (AMD EPYC).", "r²SCAN single point of the perfect supercell, with a search for lower electronic states, in the DFT code (336 atoms): 17 s on one H200.", "HSE06 single point of the perfect supercell, with a search for lower electronic states, in the DFT code (336 atoms): 23 s on one H100.", "dielectric-dependent r²SCAN hybrid single point of the perfect supercell, with a search for lower electronic states, in the DFT code (336 atoms): 37 s on one H200."]}